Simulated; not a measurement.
{"formula": "RbCmSe2", "space_group": "R-3m", "property": "effective masses", "method": {"name": "r²SCAN+rVV10 without spin–orbit coupling or phonons, as the bare bands' conductivity masses, averaged over each edge's carriers at 300 K", "program": "The DFT code and BoltzTraP2 26.3.1", "known_error": "We have no test on magnets or on f bands, whose masses depend strongly on the functional."}, "notes": ["A carrier's mass is the harmonic mean over directions.", "The distance to the next band is the least at one k-point, among the states within 0.1 eV of the edge.", "The masses are averaged over magnetic domains.", "The moments are held in their order, which a real crystal may have lost at 300 K. Another order, even of nearly the same energy, can halve or double a heavy mass.", "In reality an actinide's 5f bands are much changed by spin–orbit coupling and by correlation, which are left out, so the figures for any edge that is made of them are only a rough guide.", "The remaining notes are on the crystal's structure and ground state.", "Nearly all the compounds of Cm from which the hull is built are copies of like elements' compounds, so a missing competing phase is likelier than usual.", "The gap in r²SCAN+rVV10 is typically 20 to 30% too narrow, by our tests.", "With spin–orbit coupling a gap in r²SCAN+rVV10 is usually too narrow, so it needn't be nearer the real one than the gap without.", "r²SCAN+rVV10 can choose the wrong magnetic order, or give one to a crystal that really has none."], "values": {"electron_mass_mₑ": 0.66, "electron_masses_by_direction_mₑ": {"in the ab plane": 0.58, "along c": 0.87}, "electron_density_of_states_mass_mₑ": 1.2, "effective_density_of_conduction_states_at_300_K_per_cm3": 3.1e+19, "distance_to_the_next_conduction_band_of_its_spin_eV": 0.33, "hole_mass_mₑ": 0.78, "hole_masses_by_direction_mₑ": {"in the ab plane": 0.55, "along c": 5.3}, "hole_density_of_states_mass_mₑ": 1.2, "effective_density_of_valence_states_at_300_K_per_cm3": 3.5e+19, "distance_to_the_next_valence_band_of_its_spin_eV": 0.0}, "structure": {"cell": {"a": 4.285, "c": 23.696}, "sites": [["Rb", "3a", 0, 0, 0], ["Cm", "3b", 0, 0, 0.5], ["Se", "6c", 0, 0, 0.2337]], "relaxed_in": "r²SCAN+rVV10", "starting_structure": "a guess, made by putting other elements into another crystal's structure, with its cell estimated from like compounds, by learned potentials and a fit to DFT's volumes"}, "ground_state": {"method": "r²SCAN+rVV10", "program": "dft", "energy_above_hull_meV_per_atom": 0, "magnetic_order": "antiferromagnetic"}, "notes_on_the_results": {"notes": ["The magnetic cell is twice as large as the crystal's primitive cell. That folds the bands, so the next band can be the same one, brought from another wavevector."]}, "run_times": {"this_property": ["r²SCAN+rVV10 single point with band energies, 6 runs (8 atoms, 196 k-points, spin-polarised): from 26 s (bands at 272 k-points) to 86 s (bands at 320 k-points) on 16 vCPUs, summing to 4.9 min.", "BoltzTraP2, band interpolation and Boltzmann transport (8 atoms, 10 bands, 589 irreducible k-points): 35 s on 4 vCPUs (AMD EPYC).", "Together these used 81 vCPU-minutes."]}}